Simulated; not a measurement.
{"reaction": "SiH3N(CH3)2 + CH3CH2OH → SiH2(N(CH3)2)(OCH2CH3) + H2", "what": "Protolysis in the gas: the CH3CH2O of CH3CH2OH takes the place of H on Si, and that leaves with its H.", "about": "One reaction of two uncharged molecules in the gas. The first is a precursor for atomic layer or chemical vapour deposition, a fragment of one or the product of its earlier exchanges, and the other a co-reactant, etchant, by-product or radical that it may meet. Such reactions run where doses overlap, and are only analogues of those on a surface. The reaction was listed by rule, so the same pair may react faster in another way, and its molecules may never have been made. Each is taken as a monomer, though some, such as BH3 and many of Al's, dimerise. Formulas show which atoms are joined, and no multiple bonds.", "method": {"program": "PySCF 2.15.1, in Gaussian basis sets with density fitting. Elements beyond Kr have scalar-relativistic core potentials, and lighter ones no relativity.", "search": "The learned potential OrbMol-v2 searched each molecule's shapes, conformers and spins. It sought the path from random guesses with the bonds half made, and by drawing the free molecules together, and followed each saddle down on both sides. Isomers of one complex are taken to interconvert freely.", "structures": "The lowest few forms of each molecule and the lowest path's saddles were relaxed in ωB97X-D3(BJ), in def2-TZVP with def2-SVP on C and H. So were that path's intermediates, and the reactants' complex and the deepest one where the potential binds them by over 34 kJ/mol, in one whole spin. That functional also gave the harmonic vibrations (by finite differences), the dipoles, the Mayer bond orders and the Hirshfeld charges, whose free atoms are spherical, spin-restricted Hartree–Fock ones.", "energies": "Single points on those structures in def2-TZVPD, with no counterpoise correction. ωB97M-V is the main method, and each molecule has the spin that is lowest in it. Open shells are unrestricted, and so is a singlet saddle, pair's complex or molecule with a partly filled d shell, where ωB97X-D3(BJ) finds that lower. Those states were tested for stability only in that functional, from which the others start. The d⁰ molecules of Cr, Ru and Os were tested too, unless a doubt says otherwise, but are taken as open shells only where all four functionals prefer that by 8 kJ/mol or more, since exact exchange favours it. Other singlet molecules are restricted and untested. r²SCAN has no exact exchange, and usually puts barriers too low. Spin–orbit coupling is left out, but for the levels of free O, OH and halogen atoms, which are from separate first-order PBE0 runs in our DFT code.", "CCSD(T)": "On restricted Hartree–Fock orbitals with a frozen core, in def2-TZVPP, plus MP2's change on going to def2-QZVPP. It isn't extrapolated to a complete basis. Transition metals' outer s and p shells, and the d shells of Ga to Br and In to I, are correlated in these valence bases with no counterpoise correction, which overbinds their saddles and complexes (by up to 26 kJ/mol, or 39%, in a few tests in MP2).", "thermal_terms": "Ideal gases at 1 bar, of rigid rotors with unscaled harmonic vibrations, each in one conformer. The entropy of modes under about 100 cm⁻¹ is damped by Grimme's formula. All the methods share these terms.", "rates": "Transition-state theory from the free reactants over each saddle, with Eckart's tunnelling. That is in series with their meeting, as hard spheres 5 Å across, and with the products' parting, by detailed balance with such a meeting (or for a single product, with its falling apart at kT/h). They're forward rates, in the limit of high pressure, with any complex in a steady state. An error of 10 kJ/mol changes one eightfold at 300 °C. The shared entropies' error can be tenfold too, and isn't in the spread."}, "known_errors": ["Against measurements on small molecules, ωB97M-V missed three of our five marks. Its reaction enthalpies are off by 7 kJ/mol on average (8%) in 27 cases with no transition metal, which passed, and by 20 (24%) in 14 with one, which missed. Its 16 rates of abstraction are off threefold on average, which passed. Its 12 other rates are off twentyfold, and their changes between like cases by 106%, which missed. The worst are its only two of transition metals: Ti(NMe2)4 with NH3 is ten million times too slow, for no known reason, and Fe(CO)4 with H2, which changes spin, 20,000 times too fast. Its 20 activation energies are off by 7 kJ/mol (42%), which missed. In that order CCSD(T), which lacks that Ti case, is off by 6%, 16%, elevenfold, eightfold and 21%. Four more cases have no calculated rate. Nearly all the rates are of silanes and germanes, and none is of Mo, W, Ru, Rh or Ir, nor of an exchange between centres, a silylation, an addition to an oxo or a transfer of O.", "In 47 random cases with a rate, most of them small, a separate search from other random starts gave one over ten times higher in 1 (2%), by 300,000 times, and over ten times lower in 2.", "DFT refines only the potential's lowest saddle for a stage, unless that fails. "], "molecules": {"SiH3N(CH3)2": {"spin": "singlet", "reacting_bonds": ["Si–H 1.49 Å, order 0.95"], "charges_e": ["Si +0.34"], "dipole_D": 1.06, "symmetry_number": 1}, "CH3CH2OH": {"spin": "singlet", "reacting_bonds": ["H–O 0.96 Å, order 0.98"], "dipole_D": 1.66, "symmetry_number": 1}, "SiH2(N(CH3)2)(OCH2CH3)": {"spin": "singlet", "reacting_bonds": ["Si–O 1.65 Å, order 1.15"], "charges_e": ["Si +0.40"], "dipole_D": 2.01, "symmetry_number": 1}, "H2": {"spin": "singlet", "reacting_bonds": ["H–H 0.76 Å, order 1.00"], "dipole_D": 0.0, "symmetry_number": 2}}, "reaction_enthalpy_at_298_K_kJ_mol": {"ωB97M-V": -106.3, "PW6B95-D3(BJ)": -104.9, "PBE0-D3(BJ)": -98.1, "r²SCAN-D4": -108.9, "CCSD(T)": -106.7, "range": "10.8 kJ/mol, 10% of their mean size", "signs": "agree"}, "of_which_zero_point_kJ_mol": -15.0, "reaction_entropy_at_298_K_J_mol_K": -56.4, "ωB97M-V_reaction_free_energy_at_1_bar_kJ_mol": {"100 °C": -84.7, "200 °C": -78.5, "300 °C": -72.5, "400 °C": -66.6}, "paths": [{"whole_spin": "singlet", "tries": 184, "path": "The lowest found. A lower one may exist.", "stages": [{"saddle_between": "the reactants' complex and the products' complex, by descents on the potential, whose saddle is like this one", "imaginary_mode_cm-1": "1179i", "enthalpy_over_the_free_reactants_at_298_K_kJ_mol": {"ωB97M-V": 107.1, "PW6B95-D3(BJ)": 106.2, "PBE0-D3(BJ)": 98.9, "r²SCAN-D4": 92.7, "CCSD(T)": 112.5, "range": "19.8 kJ/mol, 19% of their mean size", "signs": "agree"}, "of_which_zero_point_kJ_mol": -3.1, "entropy_at_298_K_J_mol_K": -176.9, "parting": ["Si–H 1.78 Å, order 0.52", "H–O 1.13 Å, order 0.52"], "forming": ["Si–O 1.86 Å, order 0.62", "H–H 1.14 Å, order 0.37"], "other_bonds_between_the_two": ["Si–H 1.91 Å, order 0.15"], "charge_on_the_first_reactants_atoms_e": -0.12, "structure_Å": "C 0.00 0.00 0.00; H 0.17 1.08 0.20; H 0.00 -0.53 0.96; H 0.86 -0.37 -0.59; N -1.25 -0.21 -0.70; C -1.32 0.54 -1.94; H -0.54 0.23 -2.65; H -2.30 0.40 -2.43; H -1.19 1.62 -1.75; Si -2.48 -1.31 -0.23; H -1.82 -1.31 1.42; H -2.28 -2.79 -0.26; H -3.43 -1.09 -1.37; C -6.13 -1.24 1.78; H -7.00 -1.91 1.78; H -6.42 -0.29 1.31; H -5.84 -1.05 2.82; C -4.99 -1.88 1.01; H -4.69 -2.84 1.46; H -5.26 -2.07 -0.04; O -3.85 -1.00 0.99; H -2.93 -1.19 1.62"}]}], "rates": {"°C": [100, 200, 300, 400], "log10_rate_constant_cm3_per_molecule_and_s": {"ωB97M-V": [-30.3, -27.2, -25.2, -23.7], "PW6B95-D3(BJ)": [-30.2, -27.1, -25.1, -23.6], "PBE0-D3(BJ)": [-29.1, -26.3, -24.4, -23.1], "r²SCAN-D4": [-28.3, -25.6, -23.9, -22.6], "CCSD(T)": [-31.0, -27.8, -25.7, -24.1], "range": [2.7, 2.2, 1.8, 1.5]}, "ωB97M-V_log10_chance_per_collision": [-20.9, -17.9, -15.9, -14.4], "ωB97M-V_limited_at_300_°C_by": "a saddle", "ωB97M-V_tunnelling_factor_at_the_highest_saddle": [2.8, 1.8, 1.5, 1.3]}, "run_times": ["search over shapes, conformers and spins, with the learned potential OrbMol-v2, 4 runs (2 to 20 atoms): 12 to 53 s each on 4 vCPUs (AMD EPYC, Intel Xeon).", "ωB97X-D3(BJ) relaxations and vibrations, and single points in four functionals, in PySCF, 3 runs (2 to 13 atoms): 8 to 245 s each on 4 vCPUs (AMD EPYC, Intel Xeon).", "ωB97X-D3(BJ) relaxations and vibrations, and single points in four functionals, in PySCF (20 atoms): 1,155 s on 8 vCPUs (Intel Xeon).", "search for a reaction's path, with the learned potential OrbMol-v2, 2 runs (22 atoms): 1,219 to 1,317 s each on 16 vCPUs (AMD EPYC).", "ωB97X-D3(BJ) saddle search and vibrations, and single points in four functionals, in PySCF (22 atoms): 1,477 s on 8 vCPUs (AMD EPYC).", "CCSD(T) in a triple-zeta basis, and MP2 in that and a quadruple-zeta one, in PySCF, 2 runs (20 to 22 atoms): 2,990 to 3,046 s each on 32 vCPUs (AMD EPYC, Intel Xeon).", "CCSD(T) in a triple-zeta basis, and MP2 in that and a quadruple-zeta one, in PySCF (13 atoms): 349 s on 8 vCPUs (AMD EPYC).", "CCSD(T) in a triple-zeta basis, and MP2 in that and a quadruple-zeta one, in PySCF, 2 runs (2 to 9 atoms): 4 to 73 s each on 4 vCPUs (AMD EPYC, Intel Xeon)."]}